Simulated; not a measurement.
{"series": "The wires of TaN (rock salt) along [100]", "what_changes": "the diameter, and with it the cross-section's shape and any surplus element", "about": "These values are gathered from the members' own records, and the series may have further members that aren't given here. A pair of members is compared in the methods that have both. The methods disagree on it if two put it in opposite orders, each by more than any stated margin, and it's otherwise too close to tell if one is within that margin. Signs are counted likewise. A percentage is null where the mean size is within the margin. Agreement between methods doesn't show that they're right.", "quantities": [{"quantity": "the ballistic conductance per area along [100], in 1/(fΩ m²)", "methods_and_checks": ["Plane-wave DFT in VASP, for perfect, free-standing cuts through the crystal, relaxed in r²SCAN in their shortest repeat, and scaled to each other method's lattice. PBEsol+SOC has spin–orbit coupling. Sizes are nominal. The ballistic conductance counts the open channels at 300 K, and isn't a resistivity. It hasn't been checked against measurements."], "members": [{"member": "0.43 nm, of Ta3N3", "note": "Ideal rock-salt TaN, our reference, is unstable: the interior of its thicker (100) and (110) films relaxed away from it. Such a distortion may be part of this wire's differences from the bulk.", "r²SCAN": 1.17, "PBEsol": 1.32, "RPBE": 1.23, "PBEsol+SOC": 1.32}, {"member": "0.61 nm, of Ta6N6", "note": "Ideal rock-salt TaN, our reference, is unstable: the interior of its thicker (100) and (110) films relaxed away from it. Such a distortion may be part of this wire's differences from the bulk. An atom moved by 0.7 Å from the ideal cut, so this has partly rebuilt itself, and may no longer have the named faces or the crystal's packing.", "r²SCAN": 1.1, "PBEsol": 1.13, "RPBE": 1.1, "PBEsol+SOC": 1.12}, {"member": "0.74 nm, of Ta9N9", "note": "Ideal rock-salt TaN, our reference, is unstable: the interior of its thicker (100) and (110) films relaxed away from it. Such a distortion may be part of this wire's differences from the bulk.", "r²SCAN": 1.07, "PBEsol": 1.08, "RPBE": 1.05, "PBEsol+SOC": 1.08}, {"member": "0.99 nm, of Ta16N16", "note": "Ideal rock-salt TaN, our reference, is unstable: the interior of its thicker (100) and (110) films relaxed away from it. Such a distortion may be part of this wire's differences from the bulk. It has moments in r²SCAN, unlike the bulk in these runs. r²SCAN tends to overestimate a metal's moments, so they may be too large or spurious. The methods differ by over half on the largest moment, which is part of their spread.", "r²SCAN": 0.855, "PBEsol": 0.962, "RPBE": 0.889, "PBEsol+SOC": 0.803}], "agreement": {"margin": 0.04, "all methods": {"on_each_member's_sign": {"agree": 4, "disagree": 0}, "on_each_pair's_order": {"agree": 5, "disagree": 0, "too_close_to_tell": 1}}, "PBEsol against r²SCAN": {"on_each_member's_sign": {"agree": 4, "disagree": 0}, "on_each_pair's_order": {"agree": 5, "disagree": 0, "too_close_to_tell": 1}, "mean_difference": 0.0742, "mean_absolute_difference_as_percent_of_the_mean_size": 7.1, "mean_absolute_difference_in_changes_between_members_as_percent_of_their_mean_size": 51.0}, "RPBE against r²SCAN": {"on_each_member's_sign": {"agree": 4, "disagree": 0}, "on_each_pair's_order": {"agree": 5, "disagree": 0, "too_close_to_tell": 1}, "mean_difference": 0.0185, "mean_absolute_difference_as_percent_of_the_mean_size": 2.7, "mean_absolute_difference_in_changes_between_members_as_percent_of_their_mean_size": 28.1}, "PBEsol+SOC against r²SCAN": {"on_each_member's_sign": {"agree": 4, "disagree": 0}, "on_each_pair's_order": {"agree": 5, "disagree": 0, "too_close_to_tell": 1}, "mean_difference": 0.032, "mean_absolute_difference_as_percent_of_the_mean_size": 5.5, "mean_absolute_difference_in_changes_between_members_as_percent_of_their_mean_size": 63.2}}}, {"quantity": "the excess energy over the bulk and any surplus element, for the nominal surface, in J/m²", "methods_and_checks": ["Plane-wave DFT in VASP, for perfect, free-standing cuts through the crystal, relaxed in r²SCAN in their shortest repeat, and scaled to each other method's lattice. PBEsol+SOC has spin–orbit coupling. Sizes are nominal. The ballistic conductance counts the open channels at 300 K, and isn't a resistivity. It hasn't been checked against measurements."], "members": [{"member": "0.43 nm, of Ta3N3", "note": "Ideal rock-salt TaN, our reference, is unstable: the interior of its thicker (100) and (110) films relaxed away from it. Such a distortion may be part of this wire's differences from the bulk.", "r²SCAN": 2.03, "PBEsol": 2.29, "RPBE": 1.61}, {"member": "0.61 nm, of Ta6N6", "note": "Ideal rock-salt TaN, our reference, is unstable: the interior of its thicker (100) and (110) films relaxed away from it. Such a distortion may be part of this wire's differences from the bulk. An atom moved by 0.7 Å from the ideal cut, so this has partly rebuilt itself, and may no longer have the named faces or the crystal's packing.", "r²SCAN": 1.52, "PBEsol": 1.76, "RPBE": 1.12}, {"member": "0.74 nm, of Ta9N9", "note": "Ideal rock-salt TaN, our reference, is unstable: the interior of its thicker (100) and (110) films relaxed away from it. Such a distortion may be part of this wire's differences from the bulk.", "r²SCAN": 1.62, "PBEsol": 1.9, "RPBE": 1.25}, {"member": "0.99 nm, of Ta16N16", "note": "Ideal rock-salt TaN, our reference, is unstable: the interior of its thicker (100) and (110) films relaxed away from it. Such a distortion may be part of this wire's differences from the bulk. It has moments in r²SCAN, unlike the bulk in these runs. r²SCAN tends to overestimate a metal's moments, so they may be too large or spurious. The methods differ by over half on the largest moment, which is part of their spread.", "r²SCAN": 1.37, "PBEsol": 1.65, "RPBE": 1.03}], "agreement": {"margin": 0.03, "all methods": {"on_each_member's_sign": {"agree": 4, "disagree": 0}, "on_each_pair's_order": {"agree": 6, "disagree": 0}}, "PBEsol against r²SCAN": {"on_each_member's_sign": {"agree": 4, "disagree": 0}, "on_each_pair's_order": {"agree": 6, "disagree": 0}, "mean_difference": 0.265, "mean_absolute_difference_as_percent_of_the_mean_size": 16.2, "mean_absolute_difference_in_changes_between_members_as_percent_of_their_mean_size": 6.7}, "RPBE against r²SCAN": {"on_each_member's_sign": {"agree": 4, "disagree": 0}, "on_each_pair's_order": {"agree": 6, "disagree": 0}, "mean_difference": -0.382, "mean_absolute_difference_as_percent_of_the_mean_size": 23.4, "mean_absolute_difference_in_changes_between_members_as_percent_of_their_mean_size": 13.0}}}]}